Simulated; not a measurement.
{"formula": "Y2ZnO4", "space_group": "C2/m", "property": "dielectric response", "method": {"name": "r²SCAN perturbation theory, at 0 K", "program": "dft", "known_error": "In our tests against measurements, in r²SCAN, electronic permittivities of main-group and closed-shell compounds were typically 4% too high (65 crystals), and static ones under 20 were 4% off (85, mostly measured at room temperature)."}, "notes": ["The indices and the reflectance, at normal incidence, hold well below the gap and above the vibrations, and the polarisability is by Clausius and Mossotti's relation. A single permittivity is a mean over directions, and the single index and the reflectance follow from the mean electronic permittivity. The principal indices are listed lowest first, and the birefringence is their spread.", "Tensors have x along a and y in the plane of a and b, and a Born tensor is that of the atom at its site's listed position, with a row for each direction of the field. An element's sites are numbered in the structure's order.", "The listed frequencies are harmonic, at Γ and transverse, with each degenerate set given once. Stability away from Γ wasn't calculated.", "The remaining notes are on the crystal's structure and ground state.", "The gap in r²SCAN is typically 20 to 30% too narrow, by our tests."], "structure": {"cell": {"a": 13.357, "b": 3.541, "c": 9.724, "beta": 121.08}, "sites": [["Y", "4i", 0.1132, 0, 0.4517], ["Y", "4i", 0.3433, 0, 0.1874], ["Zn", "4i", 0.349, 0, 0.7898], ["O", "4i", 0.0809, 0, 0.6544], ["O", "4i", 0.2548, 0, 0.3677], ["O", "4i", 0.298, 0, 0.9326], ["O", "4i", 0.4546, 0, 0.7211]], "relaxed_in": "r²SCAN", "starting_structure": "a guess, made by putting other elements into another crystal's structure, and relaxing or resizing it with learned potentials"}, "values": {"static_permittivity": 16.0, "electronic_permittivity": 3.78, "ionic_permittivity": 12.2, "refractive_index": 1.94, "principal_refractive_indices": [1.908, 1.95, 1.971], "birefringence": 0.063, "reflectance_below_the_gap": 0.103, "electronic_polarisability_Å3_per_formula_unit": 11.3, "static_permittivity_tensor": [[11.5, 0, 1.0], [0, 24.6, 0], [1.0, 0, 12.0]], "electronic_permittivity_tensor": [[3.79, 0, -0.12], [0, 3.8, 0], [-0.12, 0, 3.74]], "born_charges_e": [{"site": "Y1", "mean": 3.52, "tensor": [[3.77, 0, -0.18], [0, 3.51, 0], [0, 0, 3.28]]}, {"site": "Y2", "mean": 3.69, "tensor": [[3.22, 0, 0.18], [0, 3.81, 0], [0.13, 0, 4.05]]}, {"site": "Zn", "mean": 1.9, "tensor": [[2.14, 0, -0.35], [0, 1.81, 0], [-0.41, 0, 1.76]]}, {"site": "O1", "mean": -2.43, "tensor": [[-2.52, 0, -0.02], [0, -2.42, 0], [-0.15, 0, -2.35]]}, {"site": "O2", "mean": -2.38, "tensor": [[-2.36, 0, 0.14], [0, -2.68, 0], [0.16, 0, -2.08]]}, {"site": "O3", "mean": -2.19, "tensor": [[-1.78, 0, 0.24], [0, -1.89, 0], [0.52, 0, -2.91]]}, {"site": "O4", "mean": -2.12, "tensor": [[-2.47, 0, 0], [0, -2.14, 0], [-0.26, 0, -1.76]]}], "infrared_active_frequencies_cm-1": [73, 118, 144, 163, 217, 230, 260, 262, 285, 317, 340, 384, 391, 448, 511, 532, 635, 684], "permittivity_that_each_adds": [3.11, 0.26, 0.3, 0.08, 0.78, 2.18, 1.18, 0.81, 0.52, 0.57, 1.15, 0.38, 0.23, 0.15, 0.32, 0.06, 0.02, 0.15], "other_optical_frequencies_cm-1": [54, 89, 112, 116, 145, 163, 215, 248, 263, 271, 285, 303, 327, 356, 367, 432, 435, 462, 604, 640, 699], "highest_polar_longitudinal_frequency_cm-1": 753}, "ground_state": {"method": "r²SCAN", "program": "dft", "energy_above_hull_meV_per_atom": 63, "magnetic_order": "none"}, "notes_on_the_results": {"notes": ["Of the 12.2 that the ions add to the mean permittivity, 3.11 comes from the vibration at 73 cm⁻¹ (kinetic energy 77% Zn and 14% Y), 2.18 from that at 230 cm⁻¹ (78% O and 22% Y) and 1.18 from that at 260 cm⁻¹ (37% O, 32% Y and 31% Zn). The polar vibrations' mean frequency, weighted by what each adds and taken over inverse squares, is 129 cm⁻¹.", "The lowest optical vibration's kinetic energy is 85% Zn and 12% Y, and the highest one's 87% O and 12% Zn.", "The structure's symmetry forbids piezoelectricity."]}, "run_times": {"this_property": ["r²SCAN DFPT Γ-point phonons, permittivity and Born charges with their ground state (14 atoms, 54 k-points, further k-points of its own for the field's response): 34 s on 16 vCPUs (AMD EPYC)."]}}